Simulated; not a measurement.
{"material": "Fm-3m HfB₁₂(111) on P6₃22 BaAl₂O₄(0001)", "family": "metals on semiconductors and insulators", "design": {"substrate": "BaAl2O4", "film": "HfB12", "fit": 1}, "method": "One abrupt interface between two stoichiometric slabs in vacuum, at 0 K, with the film strained to the substrate. Indices are on the axes of each space group's standard setting. Each crystal was relaxed beforehand in r²SCAN+rVV10 in VASP. The learned potential PET-MAD ranked its faces and endings, and with D3 chose the arrangement, and but for magnetic metals and some other magnets set the film's thinning and inner displacements and each slab's far face, which DFT holds as they are. r²SCAN+rVV10 in our DFT code (PAW, 480 eV, dipole correction) relaxed up to 6 Å on each side of the interface, and the same atoms of each slab alone, for up to three pairs of endings. The values are those of the pair with the highest work of separation less the cost of its two cuts, which is the potential's less what the bare slabs gain in DFT. Band edges are those of the unstrained bulk crystals in HSE06, plus any spin–orbit shift from r²SCAN in VASP, lined up by the atoms' potentials in each slab's middle, and followed to the interface along any field there.", "check_against_measurements": {"summary": "The barriers were compared with published measurements on 249 pairs, whatever face was measured and with a pair's two barriers related by its measured gap, and were 0.45 eV off for electrons and 0.53 for holes (root mean square), with the largest misses on wide gaps. Their differences between two substrates under one metal beat predicting none, though for electrons only narrowly without the gaps of over 5 eV, but those between two metals on one substrate didn't: they were 0.44 eV off against 0.38, though 70% of those measured at 0.2 eV or more had the right sign. The works were compared with those of 62 pairs, mostly from liquid drops on ceramics or glass and then raised by 28% (the median by which the solid metals' calculated surface energies exceed their liquids' measured surface tensions), and were 0.76 J/m² too high on average, most of all on nitrides, SiC and diamond, and their differences were worse than predicting none (1.04 against 0.54 J/m²). The dipole is unchecked. Where two metals' barriers were calculated to differ by 0.65 eV or more, the measured difference was typically a third of that, so a ranking of metals is the calculation's, and may not hold in real contacts. The 25 electron barriers that were calculated at 0.6 eV or less, with 1.5 eV or more for holes, were 0.5 eV too low on average. About a fifth of the library was added after this comparison: most of its magnets, ordered alloys and semimetals, every crystal of over 24 atoms, and those with Pr, Nd or a noble gas. Eleven electron barriers with those metals, seven of them Cr's, were then 0.77 eV off, or 0.43 without Cr on BN, which was 2.2 eV too low. Three more were stopped unfinished.", "properties": {"electron barrier": {"bar": "missed, with an error in a change of substrate of 0.63 eV, against a bar of 0.40 and 1.31 for predicting no change", "least_change_taken_as_resolved": "0.65 eV"}, "hole barrier": {"bar": "missed, with an error in a change of substrate of 0.80 eV, against a bar of 0.40 and 1.71 for predicting no change", "least_change_taken_as_resolved": "0.8 eV"}}, "failed": {"a barrier's change between two metals on one substrate": "an error of 0.44 eV, against a bar of 0.40 and 0.38 for predicting no change", "work of separation": "an error in a change of 1.04 J/m², against a bar of 0.45 and 0.54 for predicting no change"}}, "known_limit": "Against measurements of liquid metals on crystals with a gap, this method's works of separation did worse than predicting no change. They are those of ideal, clean faces, and can be many times the measured ones, above all on diamond, SiC and nitrides.", "warnings": ["Nothing tests how far the two crystals would react in time, or whether this interface could be grown. Other faces, endings or oxygen contents can give very different values."], "caution": "Some of these results are doubtful; see the notes after them.", "substrate": {"formula": "BaAl2O4", "space_group": "P6_322", "lattice_lengths_A": [5.183, 5.183, 8.867], "face": "(0001)", "cells_in_the_ending": 1, "outer_planes_before_relaxing": "BaO, Al at 1.7 Å, O₃ at 2.2 Å, Al at 2.7 Å", "on_the_relaxed_bare_face": "each element's outermost atom lies at a depth of 0.0 Å for O, 0.2 Å for Ba and 1.7 Å for Al", "hse06_gap_eV": 5.63, "r2scan_rvv10_gap_without_spin_orbit_coupling_eV": 4.43, "spin_orbit_coupling_included": true, "bare_ionisation_energy_eV": 6.19, "bare_electron_affinity_eV": 0.56}, "film": {"formula": "HfB12", "space_group": "Fm-3m", "lattice_lengths_A": [7.364, 7.364, 7.364], "face": "(111)", "cells_in_the_ending": 1, "outer_planes_before_relaxing": "B₆, B₃ at 1.4 Å, Hf at 2.1 Å, B₃ at 2.8 Å", "on_the_relaxed_bare_face": "each element's outermost atom lies at a depth of 0.0 Å for B and 2.4 Å for Hf", "note": "The lattice lengths are the unstrained crystal's, and the bare levels the strained film's.", "bare_work_function_eV": 6.08}, "fit": "1 cell of HfB₁₂(111) on 1 of BaAl₂O₄(0001), with [1-10] along [11-20], in 23.3 Å² and 74 atoms; the film is strained by −0.4% and −0.4% in the plane and +0.2% along its normal", "values": {"electron_barrier_eV": 0.67, "hole_barrier_eV": 4.97, "work_of_separation_J_per_m2": 1.74, "shortest_distance_across_A": 1.4, "interface_dipole_eV": 4.85}, "standard_errors": {"work_of_separation_J_per_m2": 0.01, "electron_barrier_eV": 0.76, "hole_barrier_eV": 0.76, "interface_dipole_eV": 1.61, "shortest_distance_across_A": 0.05}, "definitions": {"electron_barrier_eV": "The substrate's conduction edge less the Fermi level.", "hole_barrier_eV": "The Fermi level less the substrate's valence edge.", "work_of_separation_J_per_m2": "The energy to part the interface into two relaxed slabs, with the film still strained.", "shortest_distance_across_A": "The shortest distance between an atom of the substrate and one of the film.", "interface_dipole_eV": "How far joining raises the film's levels against the substrate's, from where a common vacuum level puts them.", "standard_errors": "Rough allowances for tied endings, a field in a slab, charge in r²SCAN's bands or a semimetal's gap on the k-mesh. They aren't statistical, and leave out the method's own error."}, "search": ["the learned potential PET-MAD, with D3's dispersion, relaxed 64 placings of 4 pairs of endings, and has a work of separation of 1.62 J/m² for this one", "BaAl₂O₄ ends, before relaxing and in one cell of its face, in BaO, Al at 1.7 Å, O₃ at 2.2 Å, Al at 2.7 Å", "HfB₁₂ ends, before relaxing and in one cell of its face, in B₆, B₃ at 1.4 Å, Hf at 2.1 Å, B₃ at 2.8 Å"], "other_endings": ["in the same DFT with BaAl₂O₄ ending in Al, O₃ at 0.5 Å, Al at 1.0 Å, BaO at 2.7 Å and HfB₁₂ ending in B₃, Hf at 0.7 Å, B₃ at 1.4 Å, B₆ at 2.8 Å, which ranks 0.05 J/m² behind: electron barrier 2.19 eV, hole barrier 3.44 eV, dipole +1.63 eV and work of separation 1.72 J/m², with a bare ionisation energy of 7.17 eV for BaAl₂O₄, a bare work function of 5.36 eV for HfB₁₂ and B–O nearest across (its joined cell's furthest atom, of O, moved 1.07 Å)", "in the same DFT with HfB₁₂ ending in B₃, Hf at 0.7 Å, B₃ at 1.4 Å, B₆ at 2.8 Å, which ranks 0.50 J/m² behind: electron barrier 0.94 eV, hole barrier 4.69 eV, dipole +3.86 eV and work of separation 1.27 J/m², with a bare work function of 5.36 eV for HfB₁₂ and B–O nearest across (its joined cell's furthest atom, of Hf, moved 0.33 Å)", "another pair of endings ties with the first, in this ranking or in the potential's alone, so its values could have come first"], "bonding": "shortest distance across 1.40 Å (B–O, the film's atom first); contacts within 1.17 times their covalent radii and 0.7 Å of both atoms' shortest: B–O 4.3 per nm² at 1.40 Å, B–Ba 21.5 per nm² at 2.85–3.42 Å", "structure": {"cell_A": [[5.183, 0.0, 0.0], [-2.592, 4.489, 0.0], [0.0, 0.0, 48.0]], "symbols": "Al O O O Al Ba O Al O O O Al Ba O Al O O O Al Ba O Al O O O Al Ba O Al O O O Al Ba O B B B Hf B B B B B B B B B B B B Hf B B B B B B B B B B B B Hf B B B B B B B B B", "substrate_atoms": 35, "positions_from_the_learned_potential_A": [[2.58, 1.5, 7.2], [3.5, 2.89, 7.43], [0.92, 1.59, 7.41], [3.33, 0.0, 7.42], [-0.0, 2.99, 7.85], [2.59, 4.49, 9.58], [0.0, 2.99, 9.6], [-0.0, 2.99, 11.34], [1.82, 0.0, 11.82], [-0.91, 1.58, 11.82], [1.68, 2.91, 11.82], [2.59, 1.5, 12.29], [0.0, 0.0, 14.03], [2.59, 1.5, 14.03], [2.59, 1.5, 15.77], [-1.68, 2.91, 16.25], [0.91, 1.58, 16.25], [3.36, 0.0, 16.25], [-0.0, 2.99, 16.73], [0.0, 0.0, 18.47], [-0.0, 2.99, 18.47], [-0.0, 2.99, 20.21], [1.82, 0.0, 20.68], [-0.91, 1.58, 20.68], [1.68, 2.91, 20.68], [2.59, 1.5, 21.16], [0.01, 0.03, 22.83], [2.58, 1.45, 22.91], [2.63, 1.57, 24.64], [-1.6, 2.99, 24.99], [0.98, 1.73, 25.17], [3.36, 0.1, 25.24], [0.01, 3.08, 25.66], [0.11, 0.08, 27.15], [-0.23, 2.99, 27.42], [0.23, 2.1, 40.8], [3.82, 2.09, 40.8], [4.62, 0.71, 40.8], [2.02, 0.14, 39.91], [1.16, 2.63, 39.54], [2.89, 2.63, 39.54], [2.02, 4.13, 39.54], [0.31, 0.16, 38.07], [1.14, 1.61, 38.07], [3.73, 0.16, 38.07], [2.9, 1.61, 38.08], [0.27, 3.13, 38.07], [-1.41, 3.13, 38.07], [2.9, 3.64, 36.62], [1.14, 3.64, 36.63], [2.02, 2.11, 36.63], [-0.57, 1.63, 35.95], [-1.45, 4.11, 35.26], [0.31, 4.12, 35.26], [2.02, 1.15, 35.27], [2.9, 1.66, 33.82], [-1.45, 3.1, 33.82], [1.14, 1.66, 33.82], [0.31, 3.1, 33.82], [0.26, 0.13, 33.82], [3.78, 0.14, 33.82], [2.92, 0.7, 32.34], [1.14, 0.62, 32.4], [-0.49, 3.62, 32.3], [1.95, 3.09, 31.93], [3.71, 1.2, 30.89], [0.29, 1.15, 31.09], [-0.38, 2.68, 30.78], [0.1, 3.03, 28.82], [3.42, 0.06, 29.46], [3.34, 2.95, 29.85], [2.47, 4.47, 29.92], [2.56, 1.52, 29.5], [0.87, 1.66, 29.6]], "relaxed_positions_A": [[2.58, 1.5, 7.2], [3.5, 2.89, 7.43], [0.92, 1.59, 7.41], [3.33, 0.0, 7.42], [-0.0, 2.99, 7.85], [2.59, 4.49, 9.58], [0.0, 2.99, 9.6], [0.0, 2.99, 11.34], [1.82, 0.0, 11.82], [-0.91, 1.58, 11.82], [1.68, 2.91, 11.82], [2.59, 1.5, 12.29], [0.0, 0.0, 14.03], [2.59, 1.5, 14.03], [2.59, 1.5, 15.77], [-1.68, 2.91, 16.25], [0.91, 1.58, 16.25], [3.36, 0.0, 16.25], [0.0, 2.99, 16.73], [0.0, 0.0, 18.47], [0.0, 2.99, 18.47], [0.0, 2.99, 20.21], [1.82, 0.0, 20.68], [-0.91, 1.58, 20.68], [1.68, 2.91, 20.68], [2.59, 1.5, 21.16], [0.02, 0.06, 22.89], [2.62, 1.44, 22.9], [2.64, 1.59, 24.64], [-1.62, 3.03, 24.99], [0.96, 1.74, 25.09], [3.37, 0.13, 25.27], [0.01, 3.09, 25.61], [0.17, 0.15, 27.25], [-0.19, 2.89, 27.36], [-0.32, 1.9, 40.99], [3.26, 1.9, 40.99], [4.07, 0.51, 40.99], [1.46, -0.06, 40.1], [0.6, 2.43, 39.73], [2.34, 2.43, 39.74], [1.47, 3.93, 39.73], [-0.24, -0.04, 38.27], [0.59, 1.41, 38.27], [3.18, -0.04, 38.27], [2.34, 1.41, 38.27], [-0.29, 2.93, 38.27], [-1.96, 2.93, 38.27], [2.35, 3.44, 36.82], [0.59, 3.44, 36.82], [1.47, 1.91, 36.82], [-1.12, 1.43, 36.14], [-2.0, 3.92, 35.46], [-0.24, 3.92, 35.46], [1.47, 0.96, 35.46], [2.35, 1.46, 34.01], [-2.0, 2.9, 34.01], [0.59, 1.46, 34.01], [-0.24, 2.9, 34.01], [-0.29, -0.06, 34.01], [3.23, -0.06, 34.01], [2.38, 0.39, 32.52], [0.61, 0.51, 32.58], [-1.18, 3.42, 32.54], [1.43, 2.92, 32.08], [3.23, 0.76, 31.08], [-0.26, 1.12, 31.28], [-1.23, 2.49, 31.09], [-0.01, 3.06, 28.74], [2.89, 0.14, 29.41], [2.78, 3.07, 29.93], [1.95, 4.52, 29.99], [2.1, 1.6, 29.68], [0.3, 1.73, 29.82]], "largest_force_eV_per_A": 0.051}, "notes_on_the_results": {"warnings": ["The crystals have begun to react or mix, and the values include that. These atoms have lost at least half of their shortest bonds to their own crystal, and are bonded to the other: 1 B of HfB₁₂ (from B to O)."]}, "run_times": ["structure search with the learned potential PET-MAD and D3 (74 atoms): 261 s on 16 vCPUs (AMD EPYC).", "r²SCAN+rVV10 potentials and edges of a bulk crystal in our DFT code (14 atoms): 6 s on 16 vCPUs (AMD EPYC).", "HSE06 band edges of a bulk crystal in our DFT code (14 atoms): 11 s on 16 vCPUs (AMD EPYC).", "r²SCAN+rVV10 relaxation of a slab in our DFT code, 8 runs (35 to 74 atoms): 29 to 593 s each on 16 vCPUs (AMD EPYC).", "r²SCAN+rVV10 single point of a slab in our DFT code, 7 runs (35 to 74 atoms): 19 to 273 s each on 16 vCPUs (AMD EPYC, Intel Xeon)."]}